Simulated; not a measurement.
{"series": "Single impacts of H on bare Si(100), with buckled dimers (p(2×2)), after adding 10.2 Cl per nm², along the normal, aimed at a point 0.1 Å from the highest Si atom", "what_changes": "the impact's energy", "about": "These values are gathered from the members' own records, and the series may have further members that aren't given here. A pair of members is compared in the methods that have both. The methods disagree on it if two put it in opposite orders, each by more than any stated margin, and it's otherwise too close to tell if one is within that margin. Signs are counted likewise. A percentage is null where the mean size is within the margin. Agreement between methods doesn't show that they're right.", "quantities": [{"quantity": "the share of its energy that the projectile takes away, in %", "methods_and_checks": ["Each value is from one trajectory of a neutral atom into a slab at rest, by Born–Oppenheimer dynamics in VASP in the functional that is named. It hasn't been checked against measurements. The periodic cells are small, which can change what leaves and the damage. Such cells were tested against much larger ones with Ar, on a learned potential. Where either cell lost an atom off its top, both lost as many in about 70%. The counts of broken bonds differed by 28% of their mean. Bonds are judged by distance."], "members": [{"member": "5 eV", "note": "In r²SCAN: The H is reflected, and keeps 4.47 eV (89.5% of its energy). Nothing else leaves within 80 fs. No bond is left broken or new.", "r²SCAN": 89.5}, {"member": "25 eV", "note": "In r²SCAN: The H is reflected, and keeps 22.01 eV (88.1% of its energy). Nothing else leaves within 77 fs. No bond is left broken or new. Its own record lists a doubt.", "r²SCAN": 88.1}]}, {"quantity": "the projectile's greatest depth beneath the host's highest atom, in Å", "methods_and_checks": ["Each value is from one trajectory of a neutral atom into a slab at rest, by Born–Oppenheimer dynamics in VASP in the functional that is named. It hasn't been checked against measurements."], "members": [{"member": "5 eV", "r²SCAN": -1.06}, {"member": "25 eV", "note": "Its own record lists a doubt.", "r²SCAN": -0.67}]}, {"quantity": "the greatest kinetic energy of any of the slab's atoms, in eV", "methods_and_checks": ["Each value is from one trajectory of a neutral atom into a slab at rest, by Born–Oppenheimer dynamics in VASP in the functional that is named. It hasn't been checked against measurements."], "members": [{"member": "5 eV", "r²SCAN": 0.38}, {"member": "25 eV", "note": "Its own record lists a doubt.", "r²SCAN": 2.86}]}, {"quantity": "the potential energy at the step with the greatest force on the projectile, in eV", "methods_and_checks": ["Single points in VASP on structures from one r²SCAN trajectory for each member, counted from the slab at rest and the projectile far away. All the methods share those structures, and what an impact leaves is partly chance, so their agreement doesn't make a jump between members a trend. No such energy has been checked against a measurement."], "members": [{"member": "5 eV", "r²SCAN": 4.74, "r²SCAN+rVV10": 4.72, "PBEsol": 4.57, "RPBE": 4.92}, {"member": "25 eV", "note": "Its own record lists a doubt.", "r²SCAN": 23.39, "r²SCAN+rVV10": 23.38, "PBEsol": 23.22, "RPBE": 23.59}], "agreement": {"margin": 0.2, "all methods": {"on_each_member's_sign": {"agree": 2, "disagree": 0}, "on_each_pair's_order": {"agree": 1, "disagree": 0}}, "r²SCAN+rVV10 against r²SCAN": {"on_each_member's_sign": {"agree": 2, "disagree": 0}, "on_each_pair's_order": {"agree": 1, "disagree": 0}, "mean_difference": -0.015, "mean_absolute_difference_as_percent_of_the_mean_size": 0.1, "mean_absolute_difference_in_changes_between_members_as_percent_of_their_mean_size": 0.1}, "PBEsol against r²SCAN": {"on_each_member's_sign": {"agree": 2, "disagree": 0}, "on_each_pair's_order": {"agree": 1, "disagree": 0}, "mean_difference": -0.17, "mean_absolute_difference_as_percent_of_the_mean_size": 1.2, "mean_absolute_difference_in_changes_between_members_as_percent_of_their_mean_size": 0.0}, "RPBE against r²SCAN": {"on_each_member's_sign": {"agree": 2, "disagree": 0}, "on_each_pair's_order": {"agree": 1, "disagree": 0}, "mean_difference": 0.19, "mean_absolute_difference_as_percent_of_the_mean_size": 1.4, "mean_absolute_difference_in_changes_between_members_as_percent_of_their_mean_size": 0.1}}}]}